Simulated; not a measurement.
{"formula": "Hf3Mn", "space_group": "Immm", "property": "orbital make-up of the electronic states", "method": {"name": "r²SCAN, with Löwdin's projections of the states", "program": "our DFT code", "known_error": "In our tests on 61 crystals, our DFT code and VASP agreed within 0.05 eV on a centre and 1 point on a share nine times in ten, but another choice of orbitals often changes a share by 10 to 60% of itself, and typically moves a centre by 0.1 eV, or by 0.3 for an early metal's d and 0.7 for a metal's p."}, "notes": ["Our DFT code projects the states on free atoms' orbitals, made orthogonal by Löwdin's method, and our own script averages over energy, so counts and shares are approximate.", "A shell's centre is the mean energy of the middle 80% of its filled states, over all its element's atoms, and its marks are the means around their 10% and 90% points. Its count includes its share of the bonds, so a formally empty shell has one too.", "Energies are from the Fermi level, and states are counted down to −12 eV, or −17 for Hf 5d. A shell may have gaps between its marks, so its centre is a mean and needn't be a level. Weight in a distant band can pull a mark far out, and the centre too.", "Densities of states are of both spins, and are converged to about 5%, except beside narrow peaks and in dips. Those at the Fermi level are averaged over about 0.1 eV, so beside a steep edge they take in its tail.", "The rest of the states lies in shells that aren't named, such as most elements' outer s, or in no orbital, as between the atoms. Most metals' empty p shells aren't projected on, so their neighbours' counts and shares take in part of that weight.", "These states are calculated without spin–orbit coupling, which would split Hf 5d."], "structure": {"cell": {"a": 3.262, "b": 4.794, "c": 9.713}, "sites": [["Hf", "2a", 0, 0, 0], ["Hf", "4j", 0.5, 0, 0.292], ["Mn", "2c", 0.5, 0.5, 0]], "relaxed_in": "r²SCAN", "starting_structure": "a guess, made by putting other elements into a known structure and scaling its cell"}, "values": {"filled_shells": {"Hf 5d": {"electrons_per_atom": 3.1, "centre_eV": -1.86, "lower_mark_eV": -3.5, "upper_mark_eV": -0.5}, "Mn 3d": {"electrons_per_atom": 6.0, "centre_eV": -1.29, "lower_mark_eV": -2.6, "upper_mark_eV": -0.6}}, "states_at_the_fermi_level_per_eV_per_atom": 0.48, "mean_states_per_eV_per_atom_in_ranges_from_the_fermi_level": {"−1.5 to 0 eV": 1.49, "−0.3 to 0 eV": 0.53, "0 to 0.3 eV": 0.5, "0 to 1.5 eV": 0.81}, "shares_at_the_fermi_level_percent": {"Hf 5d": 66, "Mn 3d": 16, "the rest": 18}, "states_at_the_fermi_level_per_eV_per_atom_of_its_element": {"Hf 5d": 0.42, "Mn 3d": 0.32}}, "ground_state": {"method": "r²SCAN", "program": "our DFT code", "energy_above_hull_meV_per_atom": 96, "magnetic_order": "none"}, "notes_on_the_results": {"notes": ["Within 1.5 eV of the Fermi level the density of states, per eV and atom and averaged over about 0.1 eV, is highest (2.45) at −1.20 eV. It stays above half of that from −1.48 to −0.58 eV. Within 1.5 eV of the Fermi level it is lowest (0.48) at the Fermi level."]}, "run_times": {"this_property": ["Our DFT code, r²SCAN single point with density of states (4 atoms, 11×11×11 k-mesh, 21×21×21 k-mesh for the density of states): 29 s on 16 vCPUs (AMD EPYC)."]}}